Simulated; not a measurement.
{"material": "P6₃/mmc La(0001) on C2/c BiO₂(111)", "family": "metals on semiconductors and insulators", "design": {"substrate": "BiO2", "film": "La", "fit": 1}, "method": "Our DFT code. r²SCAN+rVV10 with PAW at 480 eV and a dipole correction, on two stoichiometric slabs that meet at one interface, in vacuum. A metal's slab is about 12 Å thick, and another's about 18 to 22 Å, or less in the densest crystals. The learned potential PET-MAD, with D3, thins the strained film, relaxes each slab's far face, and searches the placings of a few stored endings. It moves a magnetic metal, and some other magnets, only as a whole, and those thin as a usual metal does. For up to three pairs of endings, DFT then relaxes up to 6 Å on each side of the interface, with the rest of the film rigid, and the same atoms of each slab alone. The values are those of the pair with the highest work of separation less the cost of its two cuts, which is the potential's less what the bare slabs gain in DFT. Band edges are the unstrained bulk crystals' in HSE06, plus spin–orbit shifts from r²SCAN in VASP where an element is as heavy as Cu (in a magnet, only with Se, Br, Te or I). They are lined up by the atoms' potentials in each slab's middle, and followed to the interface along any field there. Where a metal's carriers enter r²SCAN's own bands, they are read just behind the relaxed atoms. The crystals were relaxed once beforehand in VASP's r²SCAN+rVV10, and PET-MAD ranked their faces.", "check_against_measurements": {"summary": "The barriers were compared with published measurements on 249 pairs, whatever face was measured and with a pair's two barriers related by its measured gap, and were 0.45 eV off for electrons and 0.53 for holes (root mean square), with the largest misses on wide gaps. Their differences between two substrates under one metal beat predicting none, though for electrons only narrowly without the gaps of over 5 eV, but those between two metals on one substrate didn't: they were 0.44 eV off against 0.38, though 70% of those measured at 0.2 eV or more had the right sign. The works were compared with those of 62 pairs, mostly from liquid drops on ceramics or glass and then raised by 28% (the median by which the solid metals' calculated surface energies exceed their liquids' measured surface tensions), and were 0.76 J/m² too high on average, most of all on nitrides, SiC and diamond, and their differences were worse than predicting none (1.04 against 0.54 J/m²). The dipole is unchecked. Where two metals' barriers were calculated to differ by 0.65 eV or more, the measured difference was typically a third of that, so a ranking of metals is the calculation's, and may not hold in real contacts. The 25 electron barriers that were calculated at 0.6 eV or less, with 1.5 eV or more for holes, were 0.5 eV too low on average. About a fifth of the library was added after this comparison: most of its magnets, ordered alloys and semimetals, every crystal of over 24 atoms, and those with Pr, Nd or a noble gas. Eleven electron barriers with those metals, seven of them Cr's, were then 0.77 eV off, or 0.43 without Cr on BN, which was 2.2 eV too low. Three more were stopped unfinished.", "properties": {"electron barrier": {"bar": "missed, with an error in a change of substrate of 0.63 eV, against a bar of 0.40 and 1.31 for predicting no change", "least_change_taken_as_resolved": "0.65 eV"}, "hole barrier": {"bar": "missed, with an error in a change of substrate of 0.80 eV, against a bar of 0.40 and 1.71 for predicting no change", "least_change_taken_as_resolved": "0.8 eV"}}, "failed": {"a barrier's change between two metals on one substrate": "an error of 0.44 eV, against a bar of 0.40 and 0.38 for predicting no change", "work of separation": "an error in a change of 1.04 J/m², against a bar of 0.45 and 0.54 for predicting no change"}}, "known_limit": "Against measurements of liquid metals on crystals with a gap, this method's works of separation did worse than predicting no change. They are those of ideal, clean faces, and can be many times the measured ones, above all on diamond, SiC and nitrides. Our DFT code often warns that a k-mesh, which is shifted off Γ, lacks the crystal's symmetry. For 107 bulk crystals with that warning, the HSE06 gaps were within 0.1 eV of VASP's. Its effect on the slabs is untested.", "no_result": "In the learned potential PET-MAD the two crystals' atoms mix at once, so the search found no abrupt interface.", "run_times": ["r²SCAN+rVV10 potentials and edges of a bulk crystal in our DFT code (12 atoms): 20 s on 16 vCPUs (AMD EPYC).", "HSE06 band edges of a bulk crystal in our DFT code (12 atoms): 13 s on 16 vCPUs (AMD EPYC)."]}